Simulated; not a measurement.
{"material": "P4/mbm Hf₃Ge₂(100) on Pnna GeAsSe(001)", "family": "metals on semiconductors and insulators", "design": {"substrate": "GeAsSe", "film": "Hf3Ge2", "fit": 1}, "method": "One abrupt interface between two stoichiometric slabs in vacuum, at 0 K, with the film strained to the substrate. Indices are on the axes of each space group's standard setting. Each crystal was relaxed beforehand in r²SCAN+rVV10 in VASP. The learned potential PET-MAD ranked its faces and endings, and with D3 chose the arrangement, and but for magnetic metals and some other magnets set the film's thinning and inner displacements and each slab's far face, which DFT holds as they are. r²SCAN+rVV10 in our DFT code (PAW, 480 eV, dipole correction) relaxed up to 6 Å on each side of the interface, and the same atoms of each slab alone, for up to three pairs of endings. The values are those of the pair with the highest work of separation less the cost of its two cuts, which is the potential's less what the bare slabs gain in DFT. Band edges are those of the unstrained bulk crystals in HSE06, plus any spin–orbit shift from r²SCAN in VASP, lined up by the atoms' potentials in each slab's middle, and followed to the interface along any field there.", "check_against_measurements": {"summary": "The barriers were compared with published measurements on 249 pairs, whatever face was measured and with a pair's two barriers related by its measured gap, and were 0.45 eV off for electrons and 0.53 for holes (root mean square), with the largest misses on wide gaps. Their differences between two substrates under one metal beat predicting none, though for electrons only narrowly without the gaps of over 5 eV, but those between two metals on one substrate didn't: they were 0.44 eV off against 0.38, though 70% of those measured at 0.2 eV or more had the right sign. The works were compared with those of 62 pairs, mostly from liquid drops on ceramics or glass and then raised by 28% (the median by which the solid metals' calculated surface energies exceed their liquids' measured surface tensions), and were 0.76 J/m² too high on average, most of all on nitrides, SiC and diamond, and their differences were worse than predicting none (1.04 against 0.54 J/m²). The dipole is unchecked. Where two metals' barriers were calculated to differ by 0.65 eV or more, the measured difference was typically a third of that, so a ranking of metals is the calculation's, and may not hold in real contacts. The 25 electron barriers that were calculated at 0.6 eV or less, with 1.5 eV or more for holes, were 0.5 eV too low on average. About a fifth of the library was added after this comparison: most of its magnets, ordered alloys and semimetals, every crystal of over 24 atoms, and those with Pr, Nd or a noble gas. Eleven electron barriers with those metals, seven of them Cr's, were then 0.77 eV off, or 0.43 without Cr on BN, which was 2.2 eV too low. Three more were stopped unfinished.", "properties": {"electron barrier": {"bar": "missed, with an error in a change of substrate of 0.63 eV, against a bar of 0.40 and 1.31 for predicting no change", "least_change_taken_as_resolved": "0.65 eV"}, "hole barrier": {"bar": "missed, with an error in a change of substrate of 0.80 eV, against a bar of 0.40 and 1.71 for predicting no change", "least_change_taken_as_resolved": "0.8 eV"}}, "failed": {"a barrier's change between two metals on one substrate": "an error of 0.44 eV, against a bar of 0.40 and 0.38 for predicting no change", "work of separation": "an error in a change of 1.04 J/m², against a bar of 0.45 and 0.54 for predicting no change"}}, "known_limit": "Against measurements of liquid metals on crystals with a gap, this method's works of separation did worse than predicting no change. They are those of ideal, clean faces, and can be many times the measured ones, above all on diamond, SiC and nitrides.", "warnings": ["Nothing tests how far the two crystals would react in time, or whether this interface could be grown. Other faces, endings or oxygen contents can give very different values."], "caution": "Some of these results are doubtful; see the notes after them.", "substrate": {"formula": "GeAsSe", "space_group": "Pnna", "lattice_lengths_A": [5.091, 10.189, 11.843], "face": "(001)", "cells_in_the_ending": 1, "outer_planes_before_relaxing": "As₂Se₂, Ge₃ at 1.6 Å, Ge at 1.8 Å", "on_the_relaxed_bare_face": "each element's outermost atom lies at a depth of 0.0 Å for Se, 0.3 Å for As and 1.5 Å for Ge", "hse06_gap_eV": 2.28, "r2scan_rvv10_gap_without_spin_orbit_coupling_eV": 1.83, "spin_orbit_coupling_included": true, "bare_ionisation_energy_eV": 6.04, "bare_electron_affinity_eV": 3.76}, "film": {"formula": "Hf3Ge2", "space_group": "P4/mbm", "lattice_lengths_A": [7.088, 7.088, 3.684], "face": "(100)", "cells_in_the_ending": 1, "outer_planes_before_relaxing": "Hf, HfGe at 1.1 Å, HfGe at 2.5 Å", "on_the_relaxed_bare_face": "each element's outermost atom lies at a depth of 0.0 Å for Hf and 0.7 Å for Ge", "note": "The lattice lengths are the unstrained crystal's, and the bare levels the strained film's.", "bare_work_function_eV": 3.5}, "fit": "4 cells of Hf₃Ge₂(100) on 2 of GeAsSe(001), with [012] along [100], in 103.7 Å² and 176 atoms; the film is strained by +1.6% and −2.2% in the plane and +0.6% along its normal", "values": {"electron_barrier_eV": 1.13, "hole_barrier_eV": 1.14, "work_of_separation_J_per_m2": 2.14, "shortest_distance_across_A": 2.57, "interface_dipole_eV": -1.4}, "standard_errors": {}, "definitions": {"electron_barrier_eV": "The substrate's conduction edge less the Fermi level.", "hole_barrier_eV": "The Fermi level less the substrate's valence edge.", "work_of_separation_J_per_m2": "The energy to part the interface into two relaxed slabs, with the film still strained.", "shortest_distance_across_A": "The shortest distance between an atom of the substrate and one of the film.", "interface_dipole_eV": "How far joining raises the film's levels against the substrate's, from where a common vacuum level puts them."}, "search": ["the learned potential PET-MAD, with D3's dispersion, relaxed 32 placings of 2 pairs of endings, and has a work of separation of 2.30 J/m² for this one", "GeAsSe ends, before relaxing and in one cell of its face, in As₂Se₂, Ge₃ at 1.6 Å, Ge at 1.8 Å", "Hf₃Ge₂ ends, before relaxing and in one cell of its face, in Hf, HfGe at 1.1 Å, HfGe at 2.5 Å"], "other_endings": ["in the same DFT with Hf₃Ge₂ ending in HfGe, HfGe at 1.6 Å, Hf at 2.6 Å, which ranks 1.23 J/m² behind: electron barrier 0.93 eV, hole barrier 1.34 eV, dipole −0.53 eV and work of separation 0.92 J/m², with a bare work function of 4.16 eV for Hf₃Ge₂ and Hf–As nearest across (its joined cell's furthest atom, of Se, moved 1.60 Å; less sure, for a rearranged joined cell)"], "bonding": "shortest distance across 2.57 Å (Hf–Se, the film's atom first); contacts within 1.17 times their covalent radii and 0.7 Å of both atoms' shortest: Hf–Se 9.6 per nm² at 2.57–2.79 Å, Hf–As 9.6 per nm² at 2.59–2.79 Å", "structure": {"cell_A": [[10.182, 0.0, 0.0], [0.0, 10.189, 0.0], [0.0, 0.0, 50.4]], "symbols": "Se Se As As Ge Ge Ge Ge As As Se Se Se Se As As Ge Ge Ge Ge As As Se Se Se Se As As Ge Ge Ge Ge As As Se Se Se Se As As Ge Ge Ge Ge As As Se Se Se Se As As Ge Ge Ge Ge As As Se Se Se Se As As Ge Ge Ge Ge As As Se Se Se Se As As Ge Ge Ge Ge As As Se Se Se Se As As Ge Ge Ge Ge As As Se Se Ge Hf Hf Ge Hf Ge Hf Hf Ge Hf Ge Hf Hf Ge Hf Ge Hf Hf Ge Hf Ge Hf Hf Ge Hf Ge Hf Hf Ge Hf Ge Hf Hf Ge Hf Ge Hf Hf Ge Hf Ge Hf Hf Ge Hf Ge Hf Hf Ge Hf Ge Hf Hf Ge Hf Ge Hf Hf Ge Hf Ge Hf Hf Ge Hf Ge Hf Hf Ge Hf Ge Hf Hf Ge Hf Ge Hf Hf Ge Hf", "substrate_atoms": 96, "positions_from_the_learned_potential_A": [[4.74, 1.58, 7.07], [2.9, 8.61, 7.07], [0.4, 5.96, 7.35], [2.15, 4.23, 7.35], [3.82, 10.19, 8.55], [1.52, 7.64, 8.75], [1.03, 2.56, 8.75], [3.82, 5.1, 8.95], [0.41, 9.31, 10.15], [2.15, 0.88, 10.15], [4.72, 3.49, 10.43], [2.92, 6.7, 10.43], [0.36, 6.69, 13.05], [2.18, 3.5, 13.05], [4.69, 0.87, 13.28], [2.95, 9.32, 13.28], [1.27, 5.09, 14.53], [3.6, 2.55, 14.71], [4.04, 7.64, 14.71], [1.27, 0.0, 14.89], [4.69, 4.22, 16.14], [2.95, 5.97, 16.14], [0.36, 8.6, 16.37], [2.18, 1.59, 16.37], [4.73, 1.59, 18.97], [2.91, 8.6, 18.97], [0.4, 5.97, 19.21], [2.15, 4.22, 19.21], [3.82, 0.0, 20.46], [1.5, 7.64, 20.63], [1.05, 2.55, 20.63], [3.82, 5.09, 20.81], [0.4, 9.32, 22.06], [2.15, 0.87, 22.06], [4.73, 3.5, 22.29], [2.91, 6.69, 22.29], [0.85, 7.09, 25.02], [1.9, 3.6, 25.93], [4.68, 1.01, 25.68], [3.01, 9.48, 25.06], [0.74, 5.02, 27.59], [3.41, 2.35, 27.27], [3.09, 7.26, 26.18], [0.7, 9.37, 25.96], [4.94, 3.72, 28.56], [2.56, 6.39, 28.43], [10.15, 8.8, 28.26], [2.15, 0.94, 28.89], [9.83, 1.58, 7.07], [7.99, 8.61, 7.07], [5.49, 5.96, 7.35], [7.24, 4.23, 7.35], [8.91, 10.19, 8.55], [6.61, 7.64, 8.75], [6.12, 2.56, 8.75], [8.91, 5.1, 8.95], [5.5, 9.31, 10.15], [7.24, 0.88, 10.15], [9.81, 3.49, 10.43], [8.02, 6.7, 10.43], [5.46, 6.69, 13.05], [7.27, 3.5, 13.05], [9.78, 0.87, 13.28], [8.04, 9.32, 13.28], [6.36, 5.09, 14.53], [8.69, 2.55, 14.71], [9.13, 7.64, 14.71], [6.36, 0.0, 14.89], [9.78, 4.22, 16.14], [8.04, 5.97, 16.14], [5.46, 8.6, 16.37], [7.27, 1.59, 16.37], [9.82, 1.59, 18.97], [8.0, 8.6, 18.97], [5.49, 5.97, 19.21], [7.24, 4.22, 19.21], [8.91, 0.0, 20.46], [6.59, 7.64, 20.63], [6.14, 2.55, 20.63], [8.91, 5.09, 20.81], [5.49, 9.32, 22.06], [7.24, 0.87, 22.06], [9.82, 3.5, 22.29], [8.0, 6.69, 22.29], [4.9, 6.2, 25.04], [7.95, 4.33, 25.43], [9.03, 0.23, 24.78], [7.55, 8.62, 25.36], [6.0, 4.93, 26.74], [9.13, 2.31, 26.5], [8.97, 6.55, 26.81], [6.19, 9.79, 27.06], [9.74, 3.35, 28.91], [7.21, 5.93, 28.72], [4.73, 8.58, 28.87], [7.6, 1.27, 28.23], [4.14, 0.34, 43.33], [4.23, 2.97, 42.92], [1.84, 0.59, 41.93], [6.65, 2.85, 41.75], [4.78, 0.97, 40.67], [2.9, 9.29, 39.79], [5.21, 3.95, 39.55], [2.65, 1.39, 38.35], [5.45, 1.64, 38.1], [2.23, 8.61, 37.16], [4.1, 0.29, 36.21], [4.35, 3.09, 35.96], [1.81, 0.55, 34.75], [6.66, 2.85, 34.55], [4.79, 0.99, 33.65], [2.93, 9.31, 32.54], [5.19, 3.94, 32.45], [2.77, 1.52, 31.34], [5.45, 1.65, 31.01], [2.17, 8.62, 29.86], [1.6, 2.89, 43.33], [1.68, 5.52, 42.92], [9.48, 3.13, 41.93], [4.11, 5.4, 41.75], [2.23, 3.52, 40.67], [0.36, 1.64, 39.79], [2.66, 6.49, 39.55], [0.11, 3.94, 38.35], [2.9, 4.19, 38.1], [9.87, 0.97, 37.16], [1.55, 2.84, 36.21], [1.8, 5.63, 35.96], [9.44, 3.1, 34.74], [4.11, 5.4, 34.55], [2.24, 3.55, 33.64], [0.37, 1.66, 32.52], [2.66, 6.5, 32.41], [0.23, 4.07, 31.32], [2.92, 4.21, 30.98], [9.81, 0.84, 29.84], [9.24, 5.44, 43.33], [9.32, 8.06, 42.92], [6.94, 5.68, 41.93], [1.56, 7.95, 41.75], [9.87, 6.07, 40.67], [7.99, 4.19, 39.79], [0.11, 9.04, 39.55], [7.75, 6.49, 38.35], [0.36, 6.74, 38.1], [7.32, 3.52, 37.16], [9.19, 5.39, 36.21], [9.44, 8.18, 35.96], [6.9, 5.64, 34.75], [1.57, 7.95, 34.54], [9.87, 6.1, 33.61], [8.01, 4.22, 32.53], [0.12, 9.04, 32.4], [7.85, 6.59, 31.2], [0.38, 6.76, 30.96], [7.28, 3.42, 29.9], [6.69, 7.98, 43.33], [6.77, 0.42, 42.92], [4.39, 8.23, 41.93], [9.2, 0.3, 41.75], [7.32, 8.61, 40.67], [5.45, 6.74, 39.79], [7.75, 1.4, 39.55], [5.2, 9.04, 38.35], [7.99, 9.28, 38.1], [4.77, 6.06, 37.16], [6.64, 7.93, 36.21], [6.89, 0.54, 35.96], [4.36, 8.19, 34.75], [9.21, 0.3, 34.55], [7.36, 8.6, 33.62], [5.5, 6.76, 32.54], [7.74, 1.39, 32.43], [5.32, 9.15, 31.32], [8.0, 9.29, 30.98], [4.75, 6.07, 29.92]], "relaxed_positions_A": [[4.74, 1.58, 7.07], [2.9, 8.61, 7.07], [0.4, 5.96, 7.35], [2.15, 4.23, 7.35], [3.82, 10.19, 8.55], [1.52, 7.64, 8.75], [1.03, 2.56, 8.75], [3.82, 5.1, 8.95], [0.41, 9.31, 10.15], [2.15, 0.88, 10.15], [4.72, 3.49, 10.43], [2.92, 6.7, 10.43], [0.36, 6.69, 13.05], [2.18, 3.5, 13.05], [4.69, 0.87, 13.28], [2.95, 9.32, 13.28], [1.27, 5.09, 14.53], [3.6, 2.55, 14.71], [4.04, 7.64, 14.71], [1.27, 0.0, 14.89], [4.69, 4.22, 16.14], [2.95, 5.97, 16.14], [0.36, 8.6, 16.37], [2.18, 1.59, 16.37], [4.73, 1.59, 18.97], [2.91, 8.6, 18.97], [0.4, 5.97, 19.21], [2.15, 4.22, 19.21], [3.82, 0.0, 20.46], [1.5, 7.64, 20.63], [1.05, 2.55, 20.63], [3.82, 5.09, 20.81], [0.4, 9.32, 22.06], [2.15, 0.87, 22.06], [4.73, 3.5, 22.29], [2.91, 6.69, 22.29], [0.87, 7.18, 24.99], [1.82, 3.53, 25.94], [4.69, 1.0, 25.66], [3.08, 9.48, 25.05], [0.71, 5.03, 27.58], [3.41, 2.33, 27.25], [3.14, 7.28, 26.21], [0.77, 9.45, 25.96], [4.95, 3.75, 28.48], [2.54, 6.38, 28.43], [10.13, 8.81, 28.21], [2.13, 0.94, 28.91], [9.83, 1.58, 7.07], [7.99, 8.61, 7.07], [5.49, 5.96, 7.35], [7.24, 4.23, 7.35], [8.91, 10.19, 8.55], [6.61, 7.64, 8.75], [6.12, 2.56, 8.75], [8.91, 5.1, 8.95], [5.5, 9.31, 10.15], [7.24, 0.88, 10.15], [9.81, 3.49, 10.43], [8.02, 6.7, 10.43], [5.46, 6.69, 13.05], [7.27, 3.5, 13.05], [9.78, 0.87, 13.28], [8.04, 9.32, 13.28], [6.36, 5.09, 14.53], [8.69, 2.55, 14.71], [9.13, 7.64, 14.71], [6.36, 0.0, 14.89], [9.78, 4.22, 16.14], [8.04, 5.97, 16.14], [5.46, 8.6, 16.37], [7.27, 1.59, 16.37], [9.82, 1.59, 18.97], [8.0, 8.6, 18.97], [5.49, 5.97, 19.21], [7.24, 4.22, 19.21], [8.91, 0.0, 20.46], [6.59, 7.64, 20.63], [6.14, 2.55, 20.63], [8.91, 5.09, 20.81], [5.49, 9.32, 22.06], [7.24, 0.87, 22.06], [9.82, 3.5, 22.29], [8.0, 6.69, 22.29], [5.03, 6.31, 25.08], [7.98, 4.25, 25.37], [9.18, 0.41, 24.72], [7.61, 8.85, 25.13], [6.1, 4.97, 26.76], [9.07, 2.27, 26.55], [9.02, 6.61, 26.65], [6.2, 9.69, 26.97], [9.71, 3.38, 28.95], [7.23, 5.96, 28.76], [4.69, 8.55, 28.97], [7.53, 1.24, 28.19], [4.16, 0.36, 43.35], [4.25, 2.98, 42.94], [1.86, 0.6, 41.95], [6.67, 2.87, 41.77], [4.8, 0.99, 40.69], [2.92, 9.3, 39.81], [5.22, 3.96, 39.58], [2.67, 1.41, 38.37], [5.47, 1.66, 38.13], [2.25, 8.63, 37.18], [4.12, 0.31, 36.23], [4.36, 3.1, 35.98], [1.83, 0.58, 34.78], [6.67, 2.86, 34.56], [4.79, 0.99, 33.68], [2.89, 9.3, 32.58], [5.17, 3.91, 32.44], [2.76, 1.52, 31.36], [5.44, 1.6, 31.02], [2.14, 8.61, 29.85], [1.62, 2.9, 43.35], [1.7, 5.53, 42.94], [9.5, 3.15, 41.95], [4.13, 5.41, 41.77], [2.25, 3.53, 40.69], [0.38, 1.66, 39.81], [2.68, 6.51, 39.58], [0.13, 3.96, 38.37], [2.92, 4.2, 38.13], [9.88, 0.98, 37.18], [1.57, 2.86, 36.23], [1.82, 5.65, 35.98], [9.47, 3.12, 34.78], [4.12, 5.41, 34.55], [2.24, 3.55, 33.66], [0.35, 1.64, 32.56], [2.65, 6.48, 32.43], [0.22, 4.05, 31.35], [2.9, 4.2, 30.99], [9.76, 0.83, 29.81], [9.25, 5.45, 43.35], [9.34, 8.08, 42.94], [6.95, 5.7, 41.95], [1.58, 7.96, 41.77], [9.89, 6.08, 40.69], [8.01, 4.21, 39.81], [0.13, 9.06, 39.58], [7.76, 6.5, 38.37], [0.38, 6.75, 38.13], [7.34, 3.53, 37.18], [9.21, 5.4, 36.23], [9.46, 8.2, 35.98], [6.93, 5.66, 34.79], [1.58, 7.95, 34.55], [9.87, 6.08, 33.64], [7.99, 4.19, 32.57], [0.1, 9.02, 32.41], [7.85, 6.55, 31.24], [0.36, 6.73, 30.98], [7.23, 3.39, 29.87], [6.71, 8.0, 43.35], [6.79, 0.44, 42.94], [4.41, 8.24, 41.95], [9.22, 0.32, 41.77], [7.34, 8.63, 40.69], [5.47, 6.75, 39.81], [7.77, 1.41, 39.58], [5.22, 9.05, 38.37], [8.01, 9.3, 38.13], [4.79, 6.08, 37.18], [6.66, 7.95, 36.23], [6.91, 0.55, 35.98], [4.38, 8.21, 34.77], [9.21, 0.31, 34.55], [7.36, 8.6, 33.65], [5.48, 6.72, 32.58], [7.73, 1.37, 32.43], [5.27, 9.11, 31.4], [7.97, 9.27, 30.99], [4.74, 6.04, 29.92]], "largest_force_eV_per_A": 0.054}, "notes_on_the_results": {"warnings": ["The joined cell has rearranged, moving an atom of Ge in GeAsSe by 1.3 Å, and another search could end elsewhere.", "The crystals have begun to react or mix, and the values include that. These atoms have lost at least half of their shortest bonds to their own crystal, and are bonded to the other: 2 Se of GeAsSe (from Ge to Hf)."]}, "run_times": ["structure search with the learned potential PET-MAD and D3 (176 atoms): 563 s on 16 vCPUs (AMD EPYC).", "r²SCAN+rVV10 potentials and edges of a bulk crystal in our DFT code (24 atoms): 32 s on 16 vCPUs (Intel Xeon).", "HSE06 band edges of a bulk crystal in our DFT code (24 atoms): 33 s on 60 vCPUs (Intel Xeon).", "r²SCAN+rVV10 relaxation of a slab in our DFT code, 5 runs (80 to 176 atoms): 71 to 1,773 s each on 16 vCPUs (AMD EPYC, Intel Xeon).", "r²SCAN+rVV10 single point of a slab in our DFT code, 2 runs (176 atoms): 476 to 820 s each on 60 vCPUs (Intel Xeon).", "r²SCAN+rVV10 single point of a slab in our DFT code, 3 runs (80 to 96 atoms): 103 to 237 s each on 16 vCPUs (AMD EPYC, Intel Xeon)."]}